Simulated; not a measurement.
{"material": "One layer of ZrS₂ on one polar layer of CuInP₂Se₆, in both of its polarities", "series": ["One layer of a semiconductor on one of CuInP₂Se₆: the semiconductor, and with it the polar layer's strain changes", "One layer of ZrS₂ on one polar layer: the polar layer, and with it that layer's strain changes"], "method": "Plane-wave PAW DFT in VASP, with static nuclei and a dipole correction, for a free-standing stack. It's relaxed in r²SCAN+rVV10 at 600 eV and 6×6 k-points, and again in each of rev-vdW-DF2 and optB86b-vdW, on that method's own lattice. The cell has √3×√3 of the semiconductor, on its own lattice, over 1×1 of the polar layer, which is strained to fit it. Their lattices are 30° apart. HSE06-D3(BJ) gives single points on the r²SCAN+rVV10 structures, at 450 eV and 3×3 k-points. Levels are generalised Kohn–Sham ones, on the mesh and the lines of symmetry, or for HSE06 on its mesh and at the main method's edges and valleys. Spin–orbit coupling is left out unless it's named, and starts with spin were tried in r²SCAN+rVV10. Each layer's type of structure is assumed, and it may never have been made in that form. In each polarity, every registry in which the layers share a threefold axis was roughly relaxed in rev-vdW-DF2, with the semiconductor as it is and turned by 60°, and all methods take the lowest. No lower symmetry was tried. Where the gap is small in rev-vdW-DF2, rev-vdW-DF2 with spin–orbit coupling and optB86b-vdW, the levels, the step and any moved electrons are from a single point with a smearing of 0.01 eV, in place of 0.05. The FFT grids are set by hand, so that compared runs share them, and VASP warns wherever one is under its accurate size.", "definitions": "The binding energy is against the layers alone on the same lattice, per area of one interface, and a spacing is between the facing planes of atoms. The potential's step is the electrostatic potential in the vacuum above less that below, and so is positive where the dipole points up. An electron's vacuum level is that much higher below than above. The polarisation is the dipole per area, which is ε₀ times the step. The moved electrons are those that cross the middle of a gap as the layers are put together. A layer's edge is its highest filled or lowest empty state that lies mostly on its atoms, and is null if under 70% of that state does, if it may be a nearly free state, if the filled and empty bands cross, or if none was among the calculated bands.", "known_errors": ["These junctions weren't checked against measurements. The polar layer's strain moves its band edges, and a real junction would have a moiré in its place.", "These methods' gaps, HSE06's included, are usually under a free layer's quasiparticle gap, so they can close the gap, and move charge across it, where a real junction wouldn't."], "doubts": ["HSE06-D3(BJ)'s energy between the polarities is probably too large. In the first four junctions with Cu it was about twice r²SCAN+rVV10's, and nearly all from D3's pairwise term.", "Some of these results are doubtful; see the notes after them."], "layers_from_the_bottom": [{"layer": "CuInP₂Se₆", "structure": "of CuInP₂S₆'s type", "r²SCAN+rVV10": {"own_lattice_constant_A": 6.416, "strain_percent": -0.74, "size_of_its_own_step_V": 0.375}}, {"layer": "ZrS₂", "structure": "octahedral (T)", "r²SCAN+rVV10": {"own_lattice_constant_A": 3.677, "strain_percent": 0.0, "size_of_its_own_step_V": 0.0}}], "polarities": {"its dipole towards the semiconductor, which lies on its side with the Cu": {"binding_energy_meV_per_A2": {"r²SCAN+rVV10": 17.65}, "spacing_A": {"r²SCAN+rVV10": 3.15, "rev-vdW-DF2": 3.06, "optB86b-vdW": 3.06}, "potential's_step_V": {"r²SCAN+rVV10": 0.241, "rev-vdW-DF2": 0.121, "optB86b-vdW": 0.116, "HSE06-D3(BJ)": 0.293}, "electrons_moved_up_to_the_semiconductor_1e12_per_cm2": {"r²SCAN+rVV10": [4.0]}, "gap_eV": {"r²SCAN+rVV10": 0.405, "HSE06": 0.976}, "valence_and_conduction_edges_against_the_vacuum_above_eV": {"r²SCAN+rVV10": [-5.695, -5.29], "HSE06": [-6.075, -5.099]}, "their_places_in_the_common_cell's_folded_zone": {"r²SCAN+rVV10": ["Γ, with 100% and 0% on the layers from the bottom", "M, with 2% and 98% on the layers from the bottom"], "rev-vdW-DF2 with spin–orbit coupling": ["Γ, with 100% and 0% on the layers from the bottom", "M, with 3% and 97% on the layers from the bottom"], "HSE06": ["Γ, with 100% and 0% on the layers from the bottom", "M, with 1% and 99% on the layers from the bottom"]}, "alignment": {"r²SCAN+rVV10": "staggered, with the valence edge on the polar layer and the conduction edge on the semiconductor", "rev-vdW-DF2": "broken, or nearly so, with the valence edge on the polar layer and the conduction edge on the semiconductor", "rev-vdW-DF2 with spin–orbit coupling": "broken, or nearly so, with the valence edge on the polar layer and the conduction edge on the semiconductor", "optB86b-vdW": "broken, or nearly so, with the valence edge on the polar layer and the conduction edge on the semiconductor", "HSE06": "staggered, with the valence edge on the polar layer and the conduction edge on the semiconductor"}, "semiconductor's_valence_and_conduction_edges_over_the_polar_layer's_eV": {"r²SCAN+rVV10": [-1.134, -1.072], "rev-vdW-DF2": [-0.981, -0.863], "rev-vdW-DF2 with spin–orbit coupling": [-1.001, -0.867], "optB86b-vdW": [-0.998, -0.898], "HSE06": [-1.052, -1.136]}, "semiconductor's_edges_against_the_vacuum_below_the_polar_layer_eV": {"r²SCAN+rVV10": [-7.07, -5.532], "rev-vdW-DF2": [-6.741, -5.615], "rev-vdW-DF2 with spin–orbit coupling": [-6.693, -5.611], "optB86b-vdW": [-6.698, -5.575], "HSE06": [-7.42, -5.392]}}, "its dipole away from the semiconductor, which lies on its side without the Cu": {"binding_energy_meV_per_A2": {"r²SCAN+rVV10": 16.87}, "spacing_A": {"r²SCAN+rVV10": 3.14, "rev-vdW-DF2": 3.03, "optB86b-vdW": 3.04}, "potential's_step_V": {"r²SCAN+rVV10": -0.461, "rev-vdW-DF2": -0.469, "optB86b-vdW": -0.469, "HSE06-D3(BJ)": -0.415}, "electrons_moved_up_to_the_semiconductor_1e12_per_cm2": {"r²SCAN+rVV10": [2.97]}, "gap_eV": {"r²SCAN+rVV10": 0.716, "HSE06": 1.297}, "valence_and_conduction_edges_against_the_vacuum_above_eV": {"r²SCAN+rVV10": [-6.011, -5.296], "HSE06": [-6.403, -5.105]}, "their_places_in_the_common_cell's_folded_zone": {"r²SCAN+rVV10": ["Γ, with 100% and 0% on the layers from the bottom", "M, with 2% and 98% on the layers from the bottom"], "rev-vdW-DF2 with spin–orbit coupling": ["Γ, with 100% and 0% on the layers from the bottom", "M, with 4% and 96% on the layers from the bottom"], "HSE06": ["Γ, with 100% and 0% on the layers from the bottom", "M, with 2% and 98% on the layers from the bottom"]}, "alignment": {"r²SCAN+rVV10": "staggered, with the valence edge on the polar layer and the conduction edge on the semiconductor", "rev-vdW-DF2": "staggered, with the valence edge on the polar layer and the conduction edge on the semiconductor", "rev-vdW-DF2 with spin–orbit coupling": "staggered, with the valence edge on the polar layer and the conduction edge on the semiconductor", "optB86b-vdW": "staggered, with the valence edge on the polar layer and the conduction edge on the semiconductor", "HSE06": "staggered, with the valence edge on the polar layer and the conduction edge on the semiconductor"}, "semiconductor's_valence_and_conduction_edges_over_the_polar_layer's_eV": {"r²SCAN+rVV10": [-0.82, -0.741], "rev-vdW-DF2": [-0.724, -0.586], "rev-vdW-DF2 with spin–orbit coupling": [-0.745, -0.594], "optB86b-vdW": [-0.743, -0.625], "HSE06": [-0.728, -0.798]}, "semiconductor's_edges_against_the_vacuum_below_the_polar_layer_eV": {"r²SCAN+rVV10": [-6.37, -4.835], "rev-vdW-DF2": [-6.157, -5.037], "rev-vdW-DF2 with spin–orbit coupling": [-6.113, -5.037], "optB86b-vdW": [-6.118, -5.001], "HSE06": [-6.716, -4.691]}}}, "changes_as_the_dipole_turns_towards_the_semiconductor": {"energy_meV_per_A2": {"r²SCAN+rVV10": -0.78, "rev-vdW-DF2": -0.39, "optB86b-vdW": -0.44, "HSE06-D3(BJ)": -2.2}, "methods_agree_on_the_lower_polarity": "yes", "potential's_step_V": {"r²SCAN+rVV10": 0.702, "rev-vdW-DF2": 0.59, "optB86b-vdW": 0.585, "HSE06-D3(BJ)": 0.707}, "mean_electrostatic_potential_at_the_semiconductor's_atoms_over_the_polar_layer's_V": {"r²SCAN+rVV10": 0.332, "rev-vdW-DF2": 0.268, "rev-vdW-DF2 with spin–orbit coupling": 0.266, "optB86b-vdW": 0.266, "HSE06": 0.335}, "semiconductor's_valence_edge_over_the_polar_layer's_eV": {"r²SCAN+rVV10": -0.314, "rev-vdW-DF2": -0.257, "rev-vdW-DF2 with spin–orbit coupling": -0.256, "optB86b-vdW": -0.255, "HSE06": -0.325, "methods_agree_on_the_sign": "yes"}, "semiconductor's_conduction_edge_over_the_polar_layer's_eV": {"r²SCAN+rVV10": -0.331, "rev-vdW-DF2": -0.277, "rev-vdW-DF2 with spin–orbit coupling": -0.272, "optB86b-vdW": -0.273, "HSE06": -0.338, "methods_agree_on_the_sign": "yes"}}, "r²SCAN+rVV10_structure_with_the_dipole_towards_the_semiconductor": {"cell_A": [[5.515, -3.1841, 0.0], [5.515, 3.1841, 0.0], [0.0, 0.0, 24.0]], "fractional_positions": {"Cu": "0.0000 0.0000 0.4294", "In": "0.3333 0.3333 0.3627", "P": "0.6667 0.6667 0.4193; 0.6667 0.6667 0.3254", "Se": "0.6354 0.0122 0.4476; 0.3250 0.9819 0.3012; 0.3524 0.6354 0.4476; 0.6931 0.3250 0.3012; 0.0122 0.3524 0.4476; 0.9819 0.6931 0.3012", "S": "0.3330 0.9997 0.5786; 0.6662 0.0003 0.6989; 0.6674 0.3330 0.5786; 0.0003 0.3335 0.6989; 0.9997 0.6674 0.5786; 0.3335 0.6662 0.6989", "Zr": "0.0000 0.0000 0.6389; 0.3333 0.3333 0.6386; 0.6667 0.6667 0.6390"}}, "notes_on_the_results": {"doubts": ["In rev-vdW-DF2, rev-vdW-DF2 with spin–orbit coupling and optB86b-vdW the gap with the dipole towards the semiconductor is under 0.15 eV, or closed (bands that overlap can show as a negative gap, or as a small positive one). So small a gap is rough, since the k-mesh and the smearing can move it by a few hundredths of an eV or more."]}, "run_times": ["r²SCAN+rVV10 relaxation in VASP, 2 runs (3 atoms): 58 to 92 s each on 8 vCPUs (AMD EPYC, Intel Xeon).", "r²SCAN+rVV10 relaxation in VASP, 3 runs (10 atoms): 972 to 1,671 s each on 16 vCPUs (AMD EPYC).", "rev-vdW-DF2 relaxation in VASP (3 atoms): 82 s on 8 vCPUs (AMD EPYC).", "rev-vdW-DF2 relaxation in VASP, 16 runs (10 to 19 atoms): 474 to 1,305 s each on 16 vCPUs (AMD EPYC, Intel Xeon).", "r²SCAN+rVV10 relaxation in VASP, 2 runs (19 atoms): 1,033 to 1,388 s each on 32 vCPUs (AMD EPYC, Intel Xeon).", "r²SCAN+rVV10 single point and bands in VASP, 2 runs (19 atoms): 1,337 to 1,486 s each on 32 vCPUs (AMD EPYC, Intel Xeon).", "r²SCAN+rVV10 single points in VASP (9 atoms): 580 s on 16 vCPUs (AMD EPYC).", "rev-vdW-DF2 single point and bands in VASP, 3 runs (19 atoms): 605 to 1,387 s each on 32 vCPUs (AMD EPYC, Intel Xeon).", "rev-vdW-DF2 single point and bands with spin–orbit coupling in VASP, 3 runs (19 atoms): 3,184 to 5,012 s each on 32 vCPUs (AMD EPYC).", "rev-vdW-DF2 single points in VASP (9 atoms): 539 s on 8 vCPUs (Intel Xeon).", "optB86b-vdW relaxation in VASP (3 atoms): 89 s on 8 vCPUs (AMD EPYC).", "optB86b-vdW relaxation in VASP, 4 runs (10 to 19 atoms): 503 to 1,105 s each on 16 vCPUs (AMD EPYC, Intel Xeon).", "optB86b-vdW single point and bands in VASP, 3 runs (19 atoms): 657 to 1,025 s each on 32 vCPUs (AMD EPYC, Intel Xeon).", "optB86b-vdW single points in VASP (9 atoms): 405 s on 8 vCPUs (AMD EPYC).", "r²SCAN+rVV10 single points with spin in VASP, 2 runs (19 atoms): 1,903 to 3,237 s each on 32 vCPUs (AMD EPYC).", "r²SCAN+rVV10 single points of the layers, together and alone, in VASP, 2 runs (19 atoms): 552 to 849 s each on 32 vCPUs (AMD EPYC, Intel Xeon).", "HSE06-D3(BJ) single point in VASP, 2 runs (19 atoms): 761 to 1,257 s each on 32 vCPUs (Intel Xeon)."]}